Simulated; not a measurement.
{"formula": "RhPt3Sn4", "space_group": "P2/m", "property": "plasma frequency and Fermi velocity", "method": {"name": "r²SCAN", "program": "The DFT code and BoltzTraP2 26.3.1", "known_error": "In our tests on 28 metals, its plasma frequencies missed the measured ones by 13% in the median and were mostly too high, most of all in the magnets Fe and FeSn, at 1.7 and 2.6 times the measured."}, "notes": ["BoltzTraP2 interpolated the bands from 2553 irreducible k-points. The sums over the Fermi surface are at 300 K, without spin–orbit coupling. The plasma frequency is Drude's, unscreened. All electrons are taken to have one mean free path λ, which isn't calculated. Correlations that make electrons heavier are left out."], "values": {"plasma_frequency_eV": 6.68, "rms_fermi_velocity_1e5_m_per_s": 9.44, "resistivity_times_mean_free_path_1e-16_ohm_m2": 10.9, "lowest_plasma_frequency_eV": 5.33, "highest_plasma_frequency_eV": 7.57, "resistivity_times_mean_free_path_along_best_axis_1e-16_ohm_m2": 8.29, "resistivity_times_mean_free_path_along_worst_axis_1e-16_ohm_m2": 16.6}, "structure": {"cell": {"a": 5.521, "b": 4.09, "c": 7.078, "beta": 90.06}, "sites": [["Rh", "1a", 0, 0, 0], ["Pt", "1d", 0.5, 0, 0], ["Pt", "1f", 0, 0.5, 0.5], ["Pt", "1h", 0.5, 0.5, 0.5], ["Sn", "2m", 0.2482, 0, 0.3287], ["Sn", "2n", 0.2435, 0.5, 0.8392]], "relaxed_in": "r²SCAN", "starting_structure": "a guess, made by putting other elements into another crystal's structure, and relaxing or resizing it with learned potentials"}, "ground_state": {"method": "r²SCAN", "program": "dft", "energy_above_hull_meV_per_atom": 0, "magnetic_order": "none"}, "notes_on_the_results": {"notes": ["The plasma frequency is 7.57 eV along b, 6.95 along c and 5.33 along a, with a root mean square of 6.68. On their own k-mesh, these sums have 0.38 states per eV and atom at the Fermi level.", "The resistivity times λ is 8.29 × 10⁻¹⁶ Ω m² along b, 10.6 along c and 16.6 along a, with a harmonic mean of 10.9."]}, "run_times": {"this_property": ["r²SCAN single point with band energies, 8 runs (8 atoms, 280 k-points): from 11 s (bands at 140 k-points) to 24 s (bands at 1,276 k-points) on 16 vCPUs (AMD EPYC), summing to 2.3 min.", "BoltzTraP2, band interpolation and Boltzmann transport, 4 runs (8 atoms, 8 bands): from 10 s (927 irreducible k-points) to 33 s (2,553 irreducible k-points) on 4 vCPUs (AMD EPYC), summing to 72 s.", "Together these used 42 vCPU-minutes."]}}